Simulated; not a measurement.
{"formula": "Fr3O4At", "space_group": "Imm2", "property": "Bader charges", "method": {"name": "r²SCAN+rVV10, with Bader's analysis of the density", "program": "our DFT code", "known_error": "In our tests on over 100 crystals, our DFT code's and VASP's mean charges of an element differed by 0.01 e in the median, and by about 0.3 e at most, in perchlorates, where our DFT code's match a calculation with all the electrons."}, "notes": ["Sites are numbered by element in the order of the structure's list, and are given only where an element's atoms differ by 0.05 e or more.", "A Bader charge is not an oxidation state: in a salt it's usually smaller, and in an alloy it also counts how the atoms share the space.", "Our own script averages the atoms' charges, and gives any maximum of the density on a bond between two like atoms of a non-metal or metalloid to those atoms.", "The values leave out spin–orbit coupling.", "The remaining notes are on the crystal's structure and ground state.", "Nearly all the compounds of At and Fr from which the hull is built are copies of like elements' compounds, so a missing competing phase is likelier than usual.", "Spin–orbit coupling, left out unless a result names it, is strong in At. In our r²SCAN tests it raised four astatides' formation energies by 0.2 eV per At atom, lowered KAtF₄'s by as much, and narrowed the astatides' gaps by up to 0.9 eV.", "The gap in r²SCAN+rVV10 is typically 20 to 30% too narrow, by our tests.", "With spin–orbit coupling a gap in r²SCAN+rVV10 is usually too narrow, so it needn't be nearer the real one than the gap without."], "structure": {"cell": {"a": 6.562, "b": 10.125, "c": 6.416}, "sites": [["Fr", "2a", 0, 0, 0], ["Fr", "4d", 0, 0.2488, 0.4747], ["O", "4c", 0.2716, 0, 0.6675], ["O", "4d", 0, 0.297, 0.9499], ["At", "2b", 0, 0.5, 0.9744]], "relaxed_in": "r²SCAN+rVV10", "starting_structure": "a guess, made by putting other elements into another crystal's structure, with its cell estimated from like compounds, by learned potentials and a fit to DFT's volumes"}, "values": {"mean_charges_e": {"Fr": 0.85, "O": -1.24, "At": 2.4}, "charges_of_unlike_sites_e": {"O1": -1.18, "O2": -1.29}, "mean_basin_volumes_Å3": {"Fr": 39.3, "O": 18.1, "At": 23.0}}, "ground_state": {"method": "r²SCAN+rVV10", "program": "our DFT code", "energy_above_hull_meV_per_atom": 17, "magnetic_order": "none"}, "run_times": {"this_property": ["Our DFT code, r²SCAN+rVV10 single point with Bader charges (8 atoms, 180 k-points): 80 s on 4 vCPUs (Intel Xeon)."]}}